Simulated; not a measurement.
{"material": "Fm-3m HfC(100) on R-3 CaPdF₆(11-20)", "family": "metals on semiconductors and insulators", "design": {"substrate": "CaPdF6", "film": "HfC", "fit": 1}, "method": "One abrupt interface between two stoichiometric slabs in vacuum, at 0 K, with the film strained to the substrate. Indices are on the axes of each space group's standard setting. Each crystal was relaxed beforehand in r²SCAN+rVV10 in VASP. The learned potential PET-MAD ranked its faces and endings, and with D3 chose the arrangement, and but for magnetic metals and some other magnets set the film's thinning and inner displacements and each slab's far face, which DFT holds as they are. r²SCAN+rVV10 in our DFT code (PAW, 480 eV, dipole correction) relaxed up to 6 Å on each side of the interface, and the same atoms of each slab alone, for up to three pairs of endings. The values are those of the pair with the highest work of separation less the cost of its two cuts, which is the potential's less what the bare slabs gain in DFT. Band edges are those of the unstrained bulk crystals in HSE06, plus any spin–orbit shift from r²SCAN in VASP, lined up by the atoms' potentials in each slab's middle, and followed to the interface along any field there.", "check_against_measurements": {"summary": "The barriers were compared with published measurements on 249 pairs, whatever face was measured and with a pair's two barriers related by its measured gap, and were 0.45 eV off for electrons and 0.53 for holes (root mean square), with the largest misses on wide gaps. Their differences between two substrates under one metal beat predicting none, though for electrons only narrowly without the gaps of over 5 eV, but those between two metals on one substrate didn't: they were 0.44 eV off against 0.38, though 70% of those measured at 0.2 eV or more had the right sign. The works were compared with those of 62 pairs, mostly from liquid drops on ceramics or glass and then raised by 28% (the median by which the solid metals' calculated surface energies exceed their liquids' measured surface tensions), and were 0.76 J/m² too high on average, most of all on nitrides, SiC and diamond, and their differences were worse than predicting none (1.04 against 0.54 J/m²). The dipole is unchecked. Where two metals' barriers were calculated to differ by 0.65 eV or more, the measured difference was typically a third of that, so a ranking of metals is the calculation's, and may not hold in real contacts. The 25 electron barriers that were calculated at 0.6 eV or less, with 1.5 eV or more for holes, were 0.5 eV too low on average. About a fifth of the library was added after this comparison: most of its magnets, ordered alloys and semimetals, every crystal of over 24 atoms, and those with Pr, Nd or a noble gas. Eleven electron barriers with those metals, seven of them Cr's, were then 0.77 eV off, or 0.43 without Cr on BN, which was 2.2 eV too low. Three more were stopped unfinished.", "properties": {"electron barrier": {"bar": "missed, with an error in a change of substrate of 0.63 eV, against a bar of 0.40 and 1.31 for predicting no change", "least_change_taken_as_resolved": "0.65 eV"}, "hole barrier": {"bar": "missed, with an error in a change of substrate of 0.80 eV, against a bar of 0.40 and 1.71 for predicting no change", "least_change_taken_as_resolved": "0.8 eV"}}, "failed": {"a barrier's change between two metals on one substrate": "an error of 0.44 eV, against a bar of 0.40 and 0.38 for predicting no change", "work of separation": "an error in a change of 1.04 J/m², against a bar of 0.45 and 0.54 for predicting no change"}}, "warnings": ["Nothing tests how far the two crystals would react in time, or whether this interface could be grown. Other faces, endings or oxygen contents can give very different values."], "caution": "Some of these results are doubtful; see the notes after them.", "substrate": {"formula": "CaPdF6", "space_group": "R-3", "lattice_lengths_A": [5.058, 5.058, 14.7], "face": "(11-20)", "cells_in_the_ending": 1, "outer_planes_before_relaxing": "F, F₂ at 0.8 Å, CaPd at 1.5 Å, F₃ at 2.4 Å (the cut goes through a plane of F₃, and leaves it partly filled, with F)", "on_the_relaxed_bare_face": "each element's outermost atom lies at a depth of 0.0 Å for F, 1.5 Å for Pd and 1.7 Å for Ca", "hse06_gap_eV": 4.43, "r2scan_rvv10_gap_without_spin_orbit_coupling_eV": 2.65, "spin_orbit_coupling_included": true, "bare_ionisation_energy_eV": 10.62, "bare_electron_affinity_eV": 6.18}, "film": {"formula": "HfC", "space_group": "Fm-3m", "lattice_lengths_A": [4.632, 4.632, 4.632], "face": "(100)", "cells_in_the_ending": 1, "outer_planes_before_relaxing": "HfC, HfC at 2.3 Å", "on_the_relaxed_bare_face": "each element's outermost atom lies at a depth of 0.0 Å for C and 0.1 Å for Hf", "note": "The lattice lengths are the unstrained crystal's, and the bare levels the strained film's.", "bare_work_function_eV": 4.2}, "fit": "8 cells of HfC(100) on 2 of CaPdF₆(11-20), with [01-3] along [2-201], in 85.9 Å² and 208 atoms; the film is strained by +4.3% and −4.1% in the plane and +0.1% along its normal", "values": {"electron_barrier_eV": 0.63, "hole_barrier_eV": 3.81, "work_of_separation_J_per_m2": 2.8, "shortest_distance_across_A": 1.98, "interface_dipole_eV": -2.6}, "standard_errors": {}, "definitions": {"electron_barrier_eV": "The substrate's conduction edge less the Fermi level.", "hole_barrier_eV": "The Fermi level less the substrate's valence edge.", "work_of_separation_J_per_m2": "The energy to part the interface into two relaxed slabs, with the film still strained.", "shortest_distance_across_A": "The shortest distance between an atom of the substrate and one of the film.", "interface_dipole_eV": "How far joining raises the film's levels against the substrate's, from where a common vacuum level puts them."}, "search": ["the learned potential PET-MAD, with D3's dispersion, relaxed 32 placings, and has a work of separation of 3.29 J/m² for this one", "CaPdF₆ ends, before relaxing and in one cell of its face, in F, F₂ at 0.8 Å, CaPd at 1.5 Å, F₃ at 2.4 Å (the cut goes through a plane of F₃, and leaves it partly filled, with F)", "HfC ends, before relaxing and in one cell of its face, in HfC, HfC at 2.3 Å"], "other_endings": [], "bonding": "shortest distance across 1.98 Å (Hf–F, the film's atom first); contacts within 1.17 times their covalent radii and 0.7 Å of both atoms' shortest: Hf–F 11.6 per nm² at 1.98–2.22 Å, C–Pd 1.2 per nm² at 2.06 Å", "structure": {"cell_A": [[1.219, 7.526, 0.0], [-11.409, 0.0, 0.0], [0.0, 0.0, 44.8]], "symbols": "F F F Ca Pd F F F F F F Ca Pd F F F F F F Ca Pd F F F F F F Ca Pd F F F F F F Ca Pd F F F F F F Ca Pd F F F F F F Ca Pd F F F F F F Ca Pd F F F F F F Ca Pd F F F F F F Ca Pd F F F F F F Ca Pd F F F F F F Ca Pd F F F F F F Ca Pd F F F F F F Ca Pd F F F F F F Ca Pd F F F F F F Ca Pd F F F Hf C Hf C Hf C Hf C Hf C Hf C Hf C Hf C Hf C Hf C Hf C Hf C Hf C Hf C Hf C Hf C Hf C Hf C Hf C Hf C Hf C Hf C Hf C Hf C Hf C Hf C Hf C Hf C Hf C Hf C Hf C Hf C Hf C Hf C Hf C Hf C Hf C Hf C Hf C Hf C", "substrate_atoms": 128, "positions_from_the_learned_potential_A": [[-3.7, 0.23, 6.57], [-2.76, 2.51, 7.7], [-1.13, 0.41, 7.3], [-2.2, 4.23, 8.96], [-2.77, 0.63, 8.13], [-4.45, 0.83, 9.1], [-1.56, 6.28, 8.62], [-0.11, 3.38, 9.14], [-1.81, 1.0, 9.79], [-4.33, 5.46, 9.94], [-3.37, 3.12, 10.49], [0.0, 0.17, 10.76], [-10.77, 3.89, 10.84], [-1.13, 4.61, 11.2], [-0.0, 2.31, 11.66], [-2.57, 6.89, 11.71], [-4.29, 4.46, 12.48], [-2.57, 1.7, 12.44], [0.04, 6.91, 12.57], [-2.24, 3.76, 13.26], [-2.85, 0.0, 13.26], [-4.53, 0.61, 13.95], [-1.94, 5.84, 14.12], [-0.31, 3.1, 14.25], [-1.93, 0.66, 14.8], [-4.79, 5.45, 14.93], [-3.42, 3.15, 15.1], [-0.0, 0.0, 15.79], [0.61, 3.76, 15.79], [-1.07, 4.38, 16.48], [0.3, 2.08, 16.64], [-2.55, 6.87, 16.77], [-4.18, 4.42, 17.33], [-2.54, 1.68, 17.46], [0.04, 6.91, 17.63], [-2.24, 3.76, 18.32], [-2.85, 0.0, 18.32], [-4.53, 0.61, 19.01], [-1.94, 5.84, 19.17], [-0.31, 3.1, 19.3], [-1.93, 0.66, 19.86], [-4.79, 5.45, 19.99], [-3.42, 3.15, 20.16], [-0.0, 0.0, 20.85], [0.61, 3.76, 20.85], [-1.07, 4.36, 21.57], [-11.05, 2.07, 21.74], [-2.59, 6.95, 21.92], [-4.1, 4.41, 22.36], [-2.29, 1.67, 22.6], [0.07, 6.75, 22.83], [-2.18, 3.78, 23.4], [-2.8, 0.04, 23.43], [-4.44, 0.78, 24.13], [-2.19, 5.94, 24.33], [-0.48, 3.77, 24.91], [-1.76, 0.55, 24.95], [-5.62, 5.7, 26.93], [-4.06, 4.24, 24.84], [-4.41, 6.54, 25.11], [-5.37, 3.18, 25.84], [-2.19, 2.57, 26.94], [-0.06, 0.79, 26.92], [-4.14, 3.87, 27.29], [-9.4, 0.23, 6.57], [-8.46, 2.51, 7.7], [-6.83, 0.41, 7.3], [-7.9, 4.23, 8.96], [-8.48, 0.63, 8.13], [-10.16, 0.83, 9.1], [-7.26, 6.28, 8.62], [-5.82, 3.38, 9.14], [-7.52, 1.0, 9.79], [-10.03, 5.46, 9.94], [-9.08, 3.12, 10.49], [-5.7, 0.17, 10.76], [-5.07, 3.89, 10.84], [-6.84, 4.61, 11.2], [-5.7, 2.31, 11.66], [-8.28, 6.89, 11.71], [-9.99, 4.46, 12.48], [-8.28, 1.7, 12.44], [-5.66, 6.91, 12.57], [-7.95, 3.76, 13.26], [-8.56, 0.0, 13.26], [-10.23, 0.61, 13.95], [-7.65, 5.84, 14.12], [-6.01, 3.1, 14.25], [-7.64, 0.66, 14.8], [-10.49, 5.45, 14.93], [-9.12, 3.15, 15.1], [-5.7, 0.0, 15.79], [-5.09, 3.76, 15.79], [-6.77, 4.38, 16.48], [-5.4, 2.08, 16.64], [-8.26, 6.87, 16.77], [-9.88, 4.42, 17.33], [-8.25, 1.68, 17.46], [-5.66, 6.91, 17.63], [-7.95, 3.76, 18.32], [-8.56, 0.0, 18.32], [-10.23, 0.61, 19.01], [-7.65, 5.84, 19.17], [-6.01, 3.1, 19.3], [-7.64, 0.66, 19.86], [-10.49, 5.45, 19.99], [-9.12, 3.15, 20.16], [-5.7, 0.0, 20.85], [-5.09, 3.76, 20.85], [-6.76, 4.47, 21.49], [-5.49, 2.09, 21.73], [-8.32, 6.68, 21.89], [-9.94, 4.38, 22.48], [-8.15, 1.31, 22.62], [-5.61, 6.56, 22.91], [-7.98, 3.49, 22.93], [-7.38, 7.19, 23.47], [-10.25, 0.37, 24.13], [-7.93, 5.49, 24.28], [-6.49, 2.8, 24.33], [-7.61, 0.16, 25.05], [-0.65, 6.13, 26.88], [-9.91, 4.3, 26.88], [-10.21, 6.53, 25.53], [-0.41, 3.48, 26.94], [-6.82, 2.23, 26.89], [-4.7, 0.11, 26.88], [-8.23, 6.66, 26.86], [-5.27, 4.93, 38.16], [-5.61, 7.28, 38.23], [-5.61, 7.29, 35.9], [-5.27, 4.93, 35.95], [-5.27, 4.93, 33.62], [-5.61, 7.28, 33.62], [-5.61, 7.28, 31.3], [-5.27, 4.94, 31.32], [-5.26, 4.99, 28.81], [-5.63, 7.33, 29.11], [-7.82, 6.81, 38.16], [-9.37, 1.64, 38.23], [-9.37, 1.64, 35.9], [-7.82, 6.81, 35.95], [-7.82, 6.81, 33.62], [-9.37, 1.64, 33.62], [-9.38, 1.63, 31.28], [-7.82, 6.82, 31.34], [-7.82, 6.82, 28.78], [-9.37, 1.67, 29.05], [-7.16, 2.11, 38.16], [-7.49, 4.46, 38.23], [-7.49, 4.46, 35.9], [-7.16, 2.11, 35.95], [-7.16, 2.11, 33.62], [-7.49, 4.46, 33.62], [-7.47, 4.48, 31.29], [-7.17, 2.12, 31.34], [-7.15, 2.09, 28.91], [-7.47, 4.46, 29.06], [-0.84, 5.87, 38.16], [-2.39, 0.7, 38.23], [-2.39, 0.7, 35.9], [-0.84, 5.87, 35.95], [-0.84, 5.87, 33.62], [-2.39, 0.7, 33.62], [-2.4, 0.7, 31.3], [-0.84, 5.87, 31.33], [-0.84, 5.95, 28.88], [-2.4, 0.69, 29.1], [-0.18, 1.17, 38.16], [-0.51, 3.52, 38.23], [-0.51, 3.52, 35.9], [-0.18, 1.17, 35.95], [-0.18, 1.17, 33.62], [-0.51, 3.52, 33.62], [-0.52, 3.52, 31.24], [-0.18, 1.18, 31.32], [-0.18, 1.11, 28.89], [-0.5, 3.51, 28.96], [-9.7, 3.99, 38.16], [-10.04, 6.34, 38.23], [-10.04, 6.34, 35.9], [-9.71, 3.99, 35.95], [-9.7, 3.99, 33.62], [-10.04, 6.34, 33.62], [-10.03, 6.35, 31.3], [-9.7, 4.0, 31.3], [-9.62, 4.05, 28.97], [-10.03, 6.34, 29.12], [-4.61, 0.23, 38.16], [-4.94, 2.58, 38.23], [-4.94, 2.58, 35.9], [-4.61, 0.23, 35.95], [-4.61, 0.23, 33.62], [-4.94, 2.58, 33.62], [-4.95, 2.58, 31.32], [-4.61, 0.21, 31.36], [-4.62, 0.22, 28.88], [-4.96, 2.45, 29.17], [-2.73, 3.05, 38.16], [-3.06, 5.4, 38.23], [-3.06, 5.4, 35.9], [-2.73, 3.05, 35.95], [-2.73, 3.05, 33.62], [-3.06, 5.4, 33.62], [-3.06, 5.4, 31.29], [-2.72, 3.05, 31.3], [-2.83, 3.0, 28.89], [-3.02, 5.44, 29.1]], "relaxed_positions_A": [[-3.7, 0.23, 6.57], [-2.76, 2.51, 7.7], [-1.13, 0.41, 7.3], [-2.2, 4.23, 8.96], [-2.77, 0.63, 8.13], [-4.45, 0.83, 9.1], [-1.56, 6.28, 8.62], [-0.11, 3.38, 9.14], [-1.81, 1.0, 9.79], [-4.33, 5.46, 9.94], [-3.37, 3.12, 10.49], [0.0, 0.17, 10.76], [-10.77, 3.89, 10.84], [-1.13, 4.61, 11.2], [-0.0, 2.31, 11.66], [-2.57, 6.89, 11.71], [-4.29, 4.46, 12.48], [-2.57, 1.7, 12.44], [0.04, 6.91, 12.57], [-2.24, 3.76, 13.26], [-2.85, 0.0, 13.26], [-4.53, 0.61, 13.95], [-1.94, 5.84, 14.12], [-0.31, 3.1, 14.25], [-1.93, 0.66, 14.8], [-4.79, 5.45, 14.93], [-3.42, 3.15, 15.1], [0.0, 0.0, 15.79], [0.61, 3.76, 15.79], [-1.07, 4.38, 16.48], [0.3, 2.08, 16.64], [-2.55, 6.87, 16.77], [-4.18, 4.42, 17.33], [-2.54, 1.68, 17.46], [0.04, 6.91, 17.63], [-2.24, 3.76, 18.32], [-2.85, 0.0, 18.32], [-4.53, 0.61, 19.01], [-1.94, 5.84, 19.17], [-0.31, 3.1, 19.3], [-1.93, 0.66, 19.86], [-4.79, 5.45, 19.99], [-3.42, 3.15, 20.16], [0.0, 0.0, 20.85], [0.61, 3.76, 20.85], [-1.07, 4.34, 21.57], [-11.05, 2.08, 21.71], [-2.58, 7.02, 21.86], [-4.09, 4.39, 22.34], [-2.26, 1.7, 22.56], [0.06, 6.75, 22.7], [-2.17, 3.76, 23.48], [-2.77, 0.05, 23.39], [-4.37, 0.83, 24.13], [-2.19, 5.95, 24.26], [-0.42, 3.73, 24.85], [-1.71, 0.52, 24.89], [-5.61, 5.74, 26.89], [-4.03, 4.3, 24.8], [-4.45, 6.63, 25.08], [-5.32, 3.2, 25.82], [-2.13, 2.61, 26.87], [-0.02, 0.85, 26.87], [-4.09, 3.92, 27.26], [-9.4, 0.23, 6.57], [-8.46, 2.51, 7.7], [-6.83, 0.41, 7.3], [-7.9, 4.23, 8.96], [-8.48, 0.63, 8.13], [-10.16, 0.83, 9.1], [-7.26, 6.28, 8.62], [-5.82, 3.38, 9.14], [-7.52, 1.0, 9.79], [-10.03, 5.46, 9.94], [-9.08, 3.12, 10.49], [-5.7, 0.17, 10.76], [-5.07, 3.89, 10.84], [-6.84, 4.61, 11.2], [-5.7, 2.31, 11.66], [-8.28, 6.89, 11.71], [-9.99, 4.46, 12.48], [-8.28, 1.7, 12.44], [-5.66, 6.91, 12.57], [-7.95, 3.76, 13.26], [-8.56, 0.0, 13.26], [-10.23, 0.61, 13.95], [-7.65, 5.84, 14.12], [-6.01, 3.1, 14.25], [-7.64, 0.66, 14.8], [-10.49, 5.45, 14.93], [-9.12, 3.15, 15.1], [-5.7, 0.0, 15.79], [-5.09, 3.76, 15.79], [-6.77, 4.38, 16.48], [-5.4, 2.08, 16.64], [-8.26, 6.87, 16.77], [-9.88, 4.42, 17.33], [-8.25, 1.68, 17.46], [-5.66, 6.91, 17.63], [-7.95, 3.76, 18.32], [-8.56, 0.0, 18.32], [-10.23, 0.61, 19.01], [-7.65, 5.84, 19.17], [-6.01, 3.1, 19.3], [-7.64, 0.66, 19.86], [-10.49, 5.45, 19.99], [-9.12, 3.15, 20.16], [-5.7, 0.0, 20.85], [-5.09, 3.76, 20.85], [-6.76, 4.4, 21.53], [-5.4, 2.08, 21.69], [-8.31, 6.73, 21.81], [-9.94, 4.4, 22.43], [-8.11, 1.44, 22.49], [-5.51, 6.65, 22.85], [-8.01, 3.53, 23.12], [-7.37, 7.25, 23.41], [-10.3, 0.44, 24.06], [-8.11, 5.49, 24.3], [-6.36, 2.76, 24.27], [-7.64, 0.24, 24.99], [-0.56, 6.13, 26.84], [-9.86, 4.33, 26.82], [-10.06, 6.57, 25.54], [-0.35, 3.52, 26.88], [-6.76, 2.23, 26.85], [-4.67, 0.11, 26.85], [-8.16, 6.72, 26.85], [-5.23, 4.96, 38.13], [-5.56, 7.32, 38.21], [-5.56, 7.32, 35.88], [-5.23, 4.96, 35.93], [-5.23, 4.96, 33.6], [-5.56, 7.32, 33.6], [-5.56, 7.3, 31.27], [-5.23, 4.98, 31.3], [-5.23, 5.01, 28.77], [-5.59, 7.36, 29.08], [-7.78, 6.84, 38.13], [-9.33, 1.67, 38.21], [-9.33, 1.67, 35.88], [-7.78, 6.84, 35.93], [-7.78, 6.84, 33.6], [-9.33, 1.67, 33.6], [-9.33, 1.66, 31.25], [-7.78, 6.85, 31.32], [-7.78, 6.85, 28.79], [-9.31, 1.69, 29.01], [-7.11, 2.14, 38.13], [-7.44, 4.49, 38.21], [-7.44, 4.5, 35.88], [-7.11, 2.14, 35.93], [-7.11, 2.14, 33.6], [-7.44, 4.49, 33.6], [-7.43, 4.5, 31.26], [-7.12, 2.15, 31.31], [-7.11, 2.12, 28.9], [-7.43, 4.48, 29.03], [-0.8, 5.9, 38.13], [-2.35, 0.73, 38.21], [-2.35, 0.73, 35.88], [-0.8, 5.9, 35.93], [-0.8, 5.9, 33.6], [-2.35, 0.73, 33.6], [-2.35, 0.74, 31.26], [-0.8, 5.9, 31.31], [-0.8, 5.98, 28.84], [-2.36, 0.71, 29.06], [-0.13, 1.2, 38.13], [-0.47, 3.55, 38.21], [-0.47, 3.55, 35.88], [-0.13, 1.2, 35.93], [-0.13, 1.2, 33.6], [-0.47, 3.55, 33.6], [-0.47, 3.55, 31.22], [-0.13, 1.21, 31.3], [-0.14, 1.18, 28.84], [-0.45, 3.53, 28.94], [-9.66, 4.02, 38.13], [-9.99, 6.37, 38.21], [-9.99, 6.38, 35.88], [-9.66, 4.02, 35.93], [-9.66, 4.02, 33.6], [-9.99, 6.38, 33.6], [-9.99, 6.38, 31.27], [-9.66, 4.03, 31.28], [-9.6, 4.05, 28.91], [-9.98, 6.37, 29.08], [-4.56, 0.26, 38.13], [-4.9, 2.61, 38.21], [-4.9, 2.61, 35.88], [-4.57, 0.26, 35.93], [-4.56, 0.26, 33.6], [-4.9, 2.61, 33.6], [-4.9, 2.61, 31.28], [-4.57, 0.25, 31.33], [-4.58, 0.26, 28.87], [-4.91, 2.49, 29.13], [-2.68, 3.08, 38.13], [-3.01, 5.43, 38.21], [-3.01, 5.44, 35.88], [-2.68, 3.08, 35.93], [-2.68, 3.08, 33.6], [-3.01, 5.44, 33.6], [-3.01, 5.43, 31.26], [-2.68, 3.08, 31.28], [-2.77, 3.06, 28.82], [-2.98, 5.46, 29.06]], "largest_force_eV_per_A": 0.05}, "notes_on_the_results": {"known_limit": "Against measurements of liquid metals on crystals with a gap, this method's works of separation did worse than predicting no change. They are those of ideal, clean faces, and can be many times the measured ones, above all on diamond, SiC and nitrides. Our DFT code often warns that a k-mesh, which is shifted off Γ, lacks the crystal's symmetry. For 107 bulk crystals with that warning, the HSE06 gaps were within 0.1 eV of VASP's. Its effect on the slabs is untested. ", "warnings": ["Alone, the slab of CaPdF₆ carries a field, by which its bare levels were moved 0.14 eV.", "Alone, the slab of CaPdF₆ has states deep in its gap, as a face that isn't fully reconstructed does. Its bare levels, the dipole and the work may therefore be far from a real surface's, and so may the line-up where the crystals hardly bond.", "The joined cell has rearranged, moving an atom of F in CaPdF₆ by 2.9 Å, and another search could end elsewhere.", "The crystals have begun to react or mix, and the values include that. These atoms have lost at least half of their shortest bonds to their own crystal, and are bonded to the other: 5 F of CaPdF₆ (from Pd to Hf) and 1 Pd of CaPdF₆ (from F to C)."]}, "run_times": ["structure search with the learned potential PET-MAD and D3 (208 atoms): 803 s on 16 vCPUs (AMD EPYC).", "r²SCAN+rVV10 potentials and edges of a bulk crystal in our DFT code (8 atoms): 11 s on 16 vCPUs (Intel Xeon).", "HSE06 band edges of a bulk crystal in our DFT code (8 atoms): 24 s on 16 vCPUs (AMD EPYC).", "r²SCAN+rVV10 relaxation of a slab in our DFT code, 3 runs (80 to 208 atoms): 31 to 1,402 s each on 16 vCPUs (AMD EPYC).", "r²SCAN+rVV10 single point of a slab in our DFT code (208 atoms): 578 s on 60 vCPUs (Intel Xeon).", "r²SCAN+rVV10 single point of a slab in our DFT code, 2 runs (80 to 128 atoms): 52 to 302 s each on 16 vCPUs (AMD EPYC, Intel Xeon)."]}